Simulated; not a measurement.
{"formula": "Y3Pd3In2Sn", "space_group": "Amm2", "property": "orbital make-up of the electronic states", "method": {"name": "r²SCAN, with Löwdin's projections of the states", "program": "our DFT code", "known_error": "In our tests on 61 crystals, our DFT code and VASP agreed within 0.05 eV on a centre and 1 point on a share nine times in ten, but another choice of orbitals often changes a share by 10 to 60% of itself, and typically moves a centre by 0.1 eV, or by 0.3 for an early metal's d and 0.7 for a metal's p."}, "notes": ["Our DFT code projects the states on free atoms' orbitals, made orthogonal by Löwdin's method, and our own script averages over energy, so counts and shares are approximate.", "A shell's centre is the mean energy of the middle 80% of its filled states, over all its element's atoms, and its marks are the means around their 10% and 90% points. Its count includes its share of the bonds, so a formally empty shell has one too.", "Energies are from the Fermi level, and states are counted down to −12 eV, or −17 for Y 4d, In 5s, In 5p, Sn 5s and Sn 5p. A shell may have gaps between its marks, so its centre is a mean and needn't be a level. Weight in a distant band can pull a mark far out, and the centre too.", "Densities of states are of both spins, and are converged to about 5%, except beside narrow peaks and in dips. Those at the Fermi level are averaged over about 0.1 eV, so beside a steep edge they take in its tail.", "The rest of the states lies in shells that aren't named, such as most elements' outer s, or in no orbital, as between the atoms. Most metals' empty p shells aren't projected on, so their neighbours' counts and shares take in part of that weight.", "The d shell of Y is wide enough to take in part of the neighbours' states, so its weight in the filled states and at the Fermi level can be too high.", "These states are calculated without spin–orbit coupling, which would split In 5p and Sn 5p."], "values": {"filled_shells": {"Y 4d": {"electrons_per_atom": 2.0, "centre_eV": -2.27, "lower_mark_eV": -5.6, "upper_mark_eV": -0.2}, "Pd 4d": {"electrons_per_atom": 9.3, "centre_eV": -3.38, "lower_mark_eV": -4.2, "upper_mark_eV": -2.3}, "In 5s": {"electrons_per_atom": 1.1, "centre_eV": -5.82, "lower_mark_eV": -7.4, "upper_mark_eV": -1.9}, "In 5p": {"electrons_per_atom": 2.3, "centre_eV": -2.29, "lower_mark_eV": -5.2, "upper_mark_eV": -0.3}, "Sn 5s": {"electrons_per_atom": 1.3, "centre_eV": -7.82, "lower_mark_eV": -9.1, "upper_mark_eV": -3.1}, "Sn 5p": {"electrons_per_atom": 2.9, "centre_eV": -2.79, "lower_mark_eV": -5.1, "upper_mark_eV": -0.5}}, "states_at_the_fermi_level_per_eV_per_atom": 0.52, "mean_states_per_eV_per_atom_in_ranges_from_the_fermi_level": {"−1.5 to 0 eV": 0.54, "−0.3 to 0 eV": 0.61, "0 to 0.3 eV": 0.43, "0 to 1.5 eV": 0.43}, "shares_at_the_fermi_level_percent": {"Y 4d": 47, "In 5p": 23, "Pd 4d": 8, "Sn 5p": 7, "In 5s": 1, "the rest": 12}, "states_at_the_fermi_level_per_eV_per_atom_of_its_element": {"Y 4d": 0.73, "Pd 4d": 0.13, "In 5s": 0.027, "In 5p": 0.54, "Sn 5s": 0.022, "Sn 5p": 0.34}}, "structure": {"cell": {"a": 3.799, "b": 13.302, "c": 7.726}, "sites": [["Y", "2a", 0, 0, 0], ["Y", "4d", 0, 0.2043, 0.3931], ["Pd", "2a", 0, 0, 0.5892], ["Pd", "4e", 0.5, 0.1661, 0.0968], ["In", "4e", 0.5, 0.1302, 0.7276], ["Sn", "2b", 0.5, 0, 0.3343]], "relaxed_in": "r²SCAN", "starting_structure": "a guess, made by putting other elements into another crystal's structure, and relaxing or resizing it with learned potentials"}, "ground_state": {"method": "r²SCAN", "program": "our DFT code", "energy_above_hull_meV_per_atom": 0, "magnetic_order": "none"}, "notes_on_the_results": {"notes": ["Within 1.5 eV of the Fermi level the density of states, per eV and atom and averaged over about 0.1 eV, is highest (0.75) at +1.45 eV. Within 1.5 eV of the Fermi level it is lowest (0.26) at +0.75 eV."]}, "run_times": {"this_property": ["Our DFT code, r²SCAN single point with density of states (9 atoms, 324 k-points, 1,700-point k-mesh for the density of states): 51 s on 16 vCPUs (AMD EPYC)."]}}